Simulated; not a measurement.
{"series": "On Ni(111) with an adatom, one Ni atom takes 2 Cl and then one py after another", "what_changes": "their number", "about": "These values are gathered from the members' own records, and the series may have further members that aren't given here. A pair of members is compared in the methods that have both. The methods disagree on it if two put it in opposite orders, each by more than any stated margin, and it's otherwise too close to tell if one is within that margin. Signs are counted likewise. A percentage is null where the mean size is within the margin. Agreement between methods doesn't show that they're right.", "quantities": [{"quantity": "the energy of the whole removal from this site, in eV", "methods_and_checks": ["A model of a step in thermal atomic layer etching. Materials and reagents are varied systematically, so this pair needn't be a known or workable etch. Each value is the energy of its equation's right side less the left, so a large positive one is a very unfavourable step. What isn't in square brackets is a gas. Each gas is the one written molecule, though some would condense or form dimers, as those of Al and Ga do strongly. Plane-wave PAW DFT, with no zero-point terms. Learned potentials proposed the structures, r²SCAN+rVV10 converged them, and any other method is a single point on those. RPBE has no dispersion term, so can put a state that dispersion binds, as it does a large adsorbed molecule, far too high. This sort of step hasn't been checked against measurements on surfaces."], "members": [{"member": "1", "note": "[surface] + 2 HCl + pyridine → [flat surface] + NiCl₂(py) + H₂.", "r²SCAN+rVV10": -1.69, "rev-vdW-DF2": -0.91, "RPBE": -0.95}, {"member": "2", "note": "[surface] + 2 HCl + 2 pyridine → [flat surface] + NiCl₂(py)₂ + H₂. In r²SCAN+rVV10 another spin of NiCl₂(py)₂ lies within 0.3 eV, which the other methods didn't calculate and may prefer. Its own record lists a doubt.", "r²SCAN+rVV10": -2.94, "rev-vdW-DF2": -1.91, "RPBE": -1.54}], "agreement": {"margin": 0.03, "all methods but RPBE": {"on_each_member's_sign": {"agree": 2, "disagree": 0}, "on_each_pair's_order": {"agree": 1, "disagree": 0}}, "all methods": {"on_each_member's_sign": {"agree": 2, "disagree": 0}, "on_each_pair's_order": {"agree": 1, "disagree": 0}}, "rev-vdW-DF2 against r²SCAN+rVV10": {"on_each_member's_sign": {"agree": 2, "disagree": 0}, "on_each_pair's_order": {"agree": 1, "disagree": 0}, "mean_difference": 0.905, "mean_absolute_difference_as_percent_of_the_mean_size": 39.1, "mean_absolute_difference_in_changes_between_members_as_percent_of_their_mean_size": 20.0}, "RPBE against r²SCAN+rVV10": {"on_each_member's_sign": {"agree": 2, "disagree": 0}, "on_each_pair's_order": {"agree": 1, "disagree": 0}, "mean_difference": 1.07, "mean_absolute_difference_as_percent_of_the_mean_size": 46.2, "mean_absolute_difference_in_changes_between_members_as_percent_of_their_mean_size": 52.8}}}, {"quantity": "the energy of the whole removal from the bulk crystal, in eV", "methods_and_checks": ["A model of a step in thermal atomic layer etching. Materials and reagents are varied systematically, so this pair needn't be a known or workable etch. Each value is the energy of its equation's right side less the left, so a large positive one is a very unfavourable step. What isn't in square brackets is a gas. Each gas is the one written molecule, though some would condense or form dimers, as those of Al and Ga do strongly. Plane-wave PAW DFT, with no zero-point terms. Learned potentials proposed the structures, r²SCAN+rVV10 converged them, and any other method is a single point on those. RPBE has no dispersion term, so can put a state that dispersion binds, as it does a large adsorbed molecule, far too high. This sort of step hasn't been checked against measurements on surfaces."], "members": [{"member": "1", "note": "[Ni's share of the crystal] + 2 HCl + pyridine → NiCl₂(py) + H₂.", "r²SCAN+rVV10": -0.39, "rev-vdW-DF2": 0.23, "RPBE": 0.05}, {"member": "2", "note": "[Ni's share of the crystal] + 2 HCl + 2 pyridine → NiCl₂(py)₂ + H₂. In r²SCAN+rVV10 another spin of NiCl₂(py)₂ lies within 0.3 eV, which the other methods didn't calculate and may prefer. Its own record lists a doubt.", "r²SCAN+rVV10": -1.64, "rev-vdW-DF2": -0.77, "RPBE": -0.54}], "agreement": {"margin": 0.03, "all methods but RPBE": {"on_each_member's_sign": {"agree": 1, "disagree": 1}, "on_each_pair's_order": {"agree": 1, "disagree": 0}}, "all methods": {"on_each_member's_sign": {"agree": 1, "disagree": 1}, "on_each_pair's_order": {"agree": 1, "disagree": 0}}, "rev-vdW-DF2 against r²SCAN+rVV10": {"on_each_member's_sign": {"agree": 1, "disagree": 1}, "on_each_pair's_order": {"agree": 1, "disagree": 0}, "mean_difference": 0.745, "mean_absolute_difference_as_percent_of_the_mean_size": 73.4, "mean_absolute_difference_in_changes_between_members_as_percent_of_their_mean_size": 20.0}, "RPBE against r²SCAN+rVV10": {"on_each_member's_sign": {"agree": 1, "disagree": 1}, "on_each_pair's_order": {"agree": 1, "disagree": 0}, "mean_difference": 0.77, "mean_absolute_difference_as_percent_of_the_mean_size": 75.9, "mean_absolute_difference_in_changes_between_members_as_percent_of_their_mean_size": 52.8}}}]}